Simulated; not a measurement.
{"series": "Diffusion of Sn in place of Al, with one Al vacancy, along grain boundaries of RhAl (CsCl type)", "what_changes": "the boundary", "about": "These values are gathered from the members' own records, and the series may have further members that aren't given here. A pair of members is compared in the methods that have both. The methods disagree on it if two put it in opposite orders, each by more than any stated margin, and it's otherwise too close to tell if one is within that margin. Signs are counted likewise. A percentage is null where the mean size is within the margin. Agreement between methods doesn't show that they're right.", "quantities": [{"quantity": "migration barrier in the easiest direction, in eV", "methods_and_checks": ["r²SCAN forms and saddles in the DFT code, from a learned potential's search, with the other methods as single points on those structures, scaled to their own lattices. They're at 0 K, with one defect in a small periodic cell. Each migration barrier counts from the lowest state in its own cell, so a boundary that binds the mover can have a higher one than the crystal and still carry more. A migration barrier leaves out the cost of forming the defect. Antisites weren't sought beside a guest, while one of the host's own defects stands for any small group that was found with that atom less or more. Too few measurements could be compared to pass or fail our migration barriers in conducting compounds. The mean error of r²SCAN was 1.56 eV for 3 loosely measured activation energies of guests in films of TiN (205% of their size, with all of ours too high). Such measurements disagree widely, and a film may have open gaps between its grains."], "members": [{"member": "Σ3 (112)[1-10] symmetric tilt boundary", "r²SCAN": 2.7, "PBEsol": 2.66, "RPBE": 2.44}, {"member": "Σ5 (310)[001] symmetric tilt boundary", "r²SCAN": 2.04, "PBEsol": 1.98, "RPBE": 1.87}, {"member": "Σ3 (111)[1-10] symmetric tilt boundary", "r²SCAN": 3.72, "PBEsol": 3.67, "RPBE": 3.38}], "agreement": {"margin": 0.05, "all methods": {"on_each_member's_sign": {"agree": 3, "disagree": 0}, "on_each_pair's_order": {"agree": 3, "disagree": 0}}, "PBEsol against r²SCAN": {"on_each_member's_sign": {"agree": 3, "disagree": 0}, "on_each_pair's_order": {"agree": 3, "disagree": 0}, "mean_difference": -0.05, "mean_absolute_difference_as_percent_of_the_mean_size": 1.8, "mean_absolute_difference_in_changes_between_members_as_percent_of_their_mean_size": 1.2}, "RPBE against r²SCAN": {"on_each_member's_sign": {"agree": 3, "disagree": 0}, "on_each_pair's_order": {"agree": 3, "disagree": 0}, "mean_difference": -0.257, "mean_absolute_difference_as_percent_of_the_mean_size": 9.1, "mean_absolute_difference_in_changes_between_members_as_percent_of_their_mean_size": 10.1}}}, {"quantity": "segregation energy of the lowest state, in eV (negative where it's bound)", "methods_and_checks": ["r²SCAN forms and saddles in the DFT code, from a learned potential's search, with the other methods as single points on those structures, scaled to their own lattices. They're at 0 K, with one defect in a small periodic cell. Each migration barrier counts from the lowest state in its own cell, so a boundary that binds the mover can have a higher one than the crystal and still carry more. A migration barrier leaves out the cost of forming the defect. Antisites weren't sought beside a guest, while one of the host's own defects stands for any small group that was found with that atom less or more. Too few measurements could be compared to pass or fail our migration barriers in conducting compounds. The mean error of r²SCAN was 1.56 eV for 3 loosely measured activation energies of guests in films of TiN (205% of their size, with all of ours too high). Such measurements disagree widely, and a film may have open gaps between its grains. "], "members": [{"member": "Σ3 (112)[1-10] symmetric tilt boundary", "r²SCAN": -0.78, "PBEsol": -0.78, "RPBE": -0.73}, {"member": "Σ5 (310)[001] symmetric tilt boundary", "r²SCAN": -1.6, "PBEsol": -1.67, "RPBE": -1.51}, {"member": "Σ3 (111)[1-10] symmetric tilt boundary", "r²SCAN": -2.47, "PBEsol": -2.57, "RPBE": -2.31}], "agreement": {"margin": 0.05, "all methods": {"on_each_member's_sign": {"agree": 3, "disagree": 0}, "on_each_pair's_order": {"agree": 3, "disagree": 0}}, "PBEsol against r²SCAN": {"on_each_member's_sign": {"agree": 3, "disagree": 0}, "on_each_pair's_order": {"agree": 3, "disagree": 0}, "mean_difference": -0.0567, "mean_absolute_difference_as_percent_of_the_mean_size": 3.5, "mean_absolute_difference_in_changes_between_members_as_percent_of_their_mean_size": 5.9}, "RPBE against r²SCAN": {"on_each_member's_sign": {"agree": 3, "disagree": 0}, "on_each_pair's_order": {"agree": 3, "disagree": 0}, "mean_difference": 0.1, "mean_absolute_difference_as_percent_of_the_mean_size": 6.2, "mean_absolute_difference_in_changes_between_members_as_percent_of_their_mean_size": 6.5}}}, {"quantity": "migration barrier in the easiest direction less the perfect crystal's, in eV", "methods_and_checks": ["r²SCAN forms and saddles in the DFT code, from a learned potential's search, with the other methods as single points on those structures, scaled to their own lattices. They're at 0 K, with one defect in a small periodic cell. Each migration barrier counts from the lowest state in its own cell, so a boundary that binds the mover can have a higher one than the crystal and still carry more. A migration barrier leaves out the cost of forming the defect. Antisites weren't sought beside a guest, while one of the host's own defects stands for any small group that was found with that atom less or more. Too few measurements could be compared to pass or fail our migration barriers in conducting compounds. The mean error of r²SCAN was 1.56 eV for 3 loosely measured activation energies of guests in films of TiN (205% of their size, with all of ours too high). Such measurements disagree widely, and a film may have open gaps between its grains."], "members": [{"member": "Σ3 (112)[1-10] symmetric tilt boundary", "r²SCAN": 0.22, "PBEsol": 0.3, "RPBE": 0.34}, {"member": "Σ5 (310)[001] symmetric tilt boundary", "r²SCAN": -0.45, "PBEsol": -0.38, "RPBE": -0.23}, {"member": "Σ3 (111)[1-10] symmetric tilt boundary", "r²SCAN": 1.23, "PBEsol": 1.31, "RPBE": 1.28}], "agreement": {"margin": 0.05, "all methods": {"on_each_member's_sign": {"agree": 3, "disagree": 0}, "on_each_pair's_order": {"agree": 3, "disagree": 0}}, "PBEsol against r²SCAN": {"on_each_member's_sign": {"agree": 3, "disagree": 0}, "on_each_pair's_order": {"agree": 3, "disagree": 0}, "mean_difference": 0.0767, "mean_absolute_difference_as_percent_of_the_mean_size": 12.1, "mean_absolute_difference_in_changes_between_members_as_percent_of_their_mean_size": 0.6}, "RPBE against r²SCAN": {"on_each_member's_sign": {"agree": 3, "disagree": 0}, "on_each_pair's_order": {"agree": 3, "disagree": 0}, "mean_difference": 0.13, "mean_absolute_difference_as_percent_of_the_mean_size": 20.5, "mean_absolute_difference_in_changes_between_members_as_percent_of_their_mean_size": 10.1}}}, {"quantity": "activation energy of that mover's dilute flux in the easiest direction less the perfect crystal's, in eV (with the segregation energy counted)", "methods_and_checks": ["r²SCAN forms and saddles in the DFT code, from a learned potential's search, with the other methods as single points on those structures, scaled to their own lattices. They're at 0 K, with one defect in a small periodic cell. Each migration barrier counts from the lowest state in its own cell, so a boundary that binds the mover can have a higher one than the crystal and still carry more. A migration barrier leaves out the cost of forming the defect. Antisites weren't sought beside a guest, while one of the host's own defects stands for any small group that was found with that atom less or more. Too few measurements could be compared to pass or fail our migration barriers in conducting compounds. The mean error of r²SCAN was 1.56 eV for 3 loosely measured activation energies of guests in films of TiN (205% of their size, with all of ours too high). Such measurements disagree widely, and a film may have open gaps between its grains. "], "members": [{"member": "Σ3 (112)[1-10] symmetric tilt boundary", "r²SCAN": -0.57, "PBEsol": -0.48, "RPBE": -0.39}, {"member": "Σ5 (310)[001] symmetric tilt boundary", "r²SCAN": -2.05, "PBEsol": -2.05, "RPBE": -1.74}, {"member": "Σ3 (111)[1-10] symmetric tilt boundary", "r²SCAN": -1.23, "PBEsol": -1.26, "RPBE": -1.03}], "agreement": {"margin": 0.05, "all methods": {"on_each_member's_sign": {"agree": 3, "disagree": 0}, "on_each_pair's_order": {"agree": 3, "disagree": 0}}, "PBEsol against r²SCAN": {"on_each_member's_sign": {"agree": 3, "disagree": 0}, "on_each_pair's_order": {"agree": 3, "disagree": 0}, "mean_difference": 0.02, "mean_absolute_difference_as_percent_of_the_mean_size": 3.1, "mean_absolute_difference_in_changes_between_members_as_percent_of_their_mean_size": 8.1}, "RPBE against r²SCAN": {"on_each_member's_sign": {"agree": 3, "disagree": 0}, "on_each_pair's_order": {"agree": 3, "disagree": 0}, "mean_difference": 0.23, "mean_absolute_difference_as_percent_of_the_mean_size": 17.9, "mean_absolute_difference_in_changes_between_members_as_percent_of_their_mean_size": 8.8}}}]}